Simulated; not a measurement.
{"formula": "Y3Ir4Sn4", "space_group": "Immm", "property": "orbital make-up of the electronic states", "method": {"name": "r²SCAN, with Löwdin's projections of the states", "program": "our DFT code", "known_error": "In our tests on 61 crystals, our DFT code and VASP agreed within 0.05 eV on a centre and 1 point on a share nine times in ten, but another choice of orbitals often changes a share by 10 to 60% of itself, and typically moves a centre by 0.1 eV, or by 0.3 for an early metal's d and 0.7 for a metal's p."}, "notes": ["Our DFT code projects the states on free atoms' orbitals, made orthogonal by Löwdin's method, and our own script averages over energy, so counts and shares are approximate.", "A shell's centre is the mean energy of the middle 80% of its filled states, over all its element's atoms, and its marks are the means around their 10% and 90% points. Its count includes its share of the bonds, so a formally empty shell has one too.", "Energies are from the Fermi level, and states are counted down to −12 eV, or −17 for Y 4d, Sn 5s and Sn 5p. A shell may have gaps between its marks, so its centre is a mean and needn't be a level. Weight in a distant band can pull a mark far out, and the centre too.", "Densities of states are of both spins, and are converged to about 5%, except beside narrow peaks and in dips. Those at the Fermi level are averaged over about 0.1 eV, so beside a steep edge they take in its tail.", "The rest of the states lies in shells that aren't named, such as most elements' outer s, or in no orbital, as between the atoms. Most metals' empty p shells aren't projected on, so their neighbours' counts and shares take in part of that weight.", "The d shell of Y is wide enough to take in part of the neighbours' states, so its weight in the filled states and at the Fermi level can be too high.", "These states are calculated without spin–orbit coupling, which would split Ir 5d and Sn 5p."], "structure": {"cell": {"a": 3.861, "b": 4.58, "c": 26.906}, "sites": [["Y", "2a", 0, 0, 0], ["Y", "4j", 0.5, 0, 0.3546], ["Ir", "4i", 0, 0, 0.2565], ["Ir", "4j", 0.5, 0, 0.0958], ["Sn", "4i", 0, 0, 0.4478], ["Sn", "4j", 0.5, 0, 0.1921]], "relaxed_in": "r²SCAN", "starting_structure": "a guess, made by putting other elements into a known structure and scaling its cell"}, "values": {"filled_shells": {"Y 4d": {"electrons_per_atom": 2.0, "centre_eV": -2.52, "lower_mark_eV": -6.8, "upper_mark_eV": -0.4}, "Ir 5d": {"electrons_per_atom": 8.2, "centre_eV": -2.44, "lower_mark_eV": -4.4, "upper_mark_eV": -0.9}, "Sn 5s": {"electrons_per_atom": 1.3, "centre_eV": -8.28, "lower_mark_eV": -9.7, "upper_mark_eV": -3.7}, "Sn 5p": {"electrons_per_atom": 2.8, "centre_eV": -3.42, "lower_mark_eV": -5.8, "upper_mark_eV": -0.8}}, "states_at_the_fermi_level_per_eV_per_atom": 0.52, "mean_states_per_eV_per_atom_in_ranges_from_the_fermi_level": {"−1.5 to 0 eV": 0.73, "−0.3 to 0 eV": 0.59, "0 to 0.3 eV": 0.49, "0 to 1.5 eV": 0.47}, "shares_at_the_fermi_level_percent": {"Ir 5d": 34, "Y 4d": 29, "Sn 5p": 27, "Sn 5s": 2, "the rest": 8}, "states_at_the_fermi_level_per_eV_per_atom_of_its_element": {"Y 4d": 0.55, "Ir 5d": 0.49, "Sn 5s": 0.026, "Sn 5p": 0.39}}, "ground_state": {"method": "r²SCAN", "program": "our DFT code", "energy_above_hull_meV_per_atom": 196, "magnetic_order": "none"}, "notes_on_the_results": {"notes": ["Within 1.5 eV of the Fermi level the density of states, per eV and atom and averaged over about 0.1 eV, is highest (0.90) at −1.30 eV. Within 1.5 eV of the Fermi level it is lowest (0.30) at +1.05 eV."]}, "run_times": {"this_property": ["Our DFT code, r²SCAN single point with density of states (11 atoms, 9×9×9 k-mesh, 17×17×17 k-mesh for the density of states): 99 s on 16 vCPUs (AMD EPYC)."]}}